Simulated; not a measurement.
{"subject": "a clean grain boundary", "material": "TaN (WC type)", "boundary": "(31-41) twin boundary", "method": "Plane-wave PAW DFT in our DFT code, at 0 K, without vibrations or spin–orbit coupling. The cell is a periodic bicrystal of 72 atoms, with two equivalent boundaries about 13 Å apart. r²SCAN relaxed its atoms (to 0.01 eV/Å, from a shaken start in place of the program's test for saddles) and its third vector, with the other two held at r²SCAN's bulk lattice. The boundary's energy is the bicrystal's excess over the perfect crystal, on the same k-points in the plane. The work of separation is the energy to part one boundary into two faces in the same repeat, so it has no plastic work and no larger reconstruction. The faces are as the cut leaves them, and may keep part of the boundary. r²SCAN relaxed the faces on a coarser mesh, and their energy is on the bicrystal's. The values in PBEsol and RPBE are single points on r²SCAN's structures, scaled evenly to each method's own bulk volume. The bicrystal's mesh has 108 k-points, a Gaussian smearing of 0.15 eV is extrapolated to none, and the smooth cutoff's middle is 510 eV in r²SCAN, 480 eV in PBEsol and 480 eV in RPBE. The search for lower electronic states was on for these energies.", "search": "Potentials only proposed the structures. 2,032 trials, many with annealing, varied the grains' slide and the boundary's number of atoms, in repeats of up to 2 coincidence cells, at the crystal's own composition. Most ran on the learned potential NEP89, and the learned potential PET-MAD ranked the best. The first two searches, which were independent, ended on the same energy. r²SCAN relaxed 5 candidates, and this is the lowest that ended soundly, or the simplest within 0.003 J/m² plus 0.7% of it. The cut is the weakest that the potential found among 62 flat and wavy ones, with the two weakest compared in r²SCAN.", "lab_check": "Our energies of conducting compounds' boundaries have no lab check, as we found no usable measurement.", "our_tests": "These are of samples from all our crystals. Of 62 boundaries searched again, about three times as long and from other seeds, 4 fell by 3 to 5% in energy and no other by over 1%. In 30, grains 1.7 times as thick changed the energy by 1.3% on average (at most 6.5%), and the excess volume by 0.03 Å (10% of its mean). Relaxing 13 again, with no symmetry and the program's own tolerances and test for saddles, left 12 within 0.5%, while one grain of the other transformed. On six, VASP's r²SCAN was within 3% of our DFT code's in the work of separation, and in the energy within 4%, or 0.003 J/m² for a twin of 0.02.", "doubts": ["Its work of separation is an upper bound, as a larger repeat or a further search may find a weaker cut."], "geometry": {"relation": "The upper grain is the lower one turned by 180° about the boundary's normal.", "disorientation_deg": 39, "lower_grain's_directions": {"x": "[-12-1-3]"}, "r²SCAN_lattice_constants_A": [2.937, 2.937, 2.885], "in_series": ["twins by 180° about the boundary's normal"]}, "boundary_energy_J_m2": {"r²SCAN": 3.189, "PBEsol": 3.202, "RPBE": 2.736}, "work_of_separation_J_m2": {"r²SCAN": 3.37, "PBEsol": 3.54, "RPBE": 2.71}, "agreement": "The methods agree on the sign of the boundary's energy, and span 15% of r²SCAN's value. The methods agree on the sign of the work of separation, and span 25% of r²SCAN's value.", "r²SCAN_plain_faces": {"about": "r²SCAN relaxed the perfect crystal's slab, 14 Å thick or more and in its smallest repeat, at the flat cut on this plane that the potential found weakest. Where the grains' planes differ, it's the mean of their two slabs. The work to those faces is the work of that cleaving less the boundary's energy.", "work_of_cleaving_the_perfect_crystal_J_m2": 6.56, "work_of_separation_to_those_faces_J_m2": 3.37}, "r²SCAN_form": {"about": "A bond joins unlike atoms within 2.78 Å, so any between like atoms go uncounted. An atom is disturbed if its nearest shells, of twelve or more atoms, lie, as a root mean square, over a tenth of the shortest bond from their places in either grain. A hole's radius is the distance from its middle to the nearest nucleus. Counts are for one boundary.", "excess_volume_A3_per_A2": 0.61, "repeat_in_coincidence_cells": 1, "repeat's_area_A2": 31.4, "the_boundary's_plane_is": "no mirror or glide plane", "disturbed_atoms_per_nm2": 50.9, "net_bonds_missing_per_nm2": 19.1, "bonds_cut_in_separation_per_nm2": 15.9, "shortest_distances_A": {"bicrystal": {"N–N": 2.74, "N–Ta": 2.05, "Ta–Ta": 2.66}, "bulk": {"N–N": 2.88, "N–Ta": 2.23, "Ta–Ta": 2.88}}, "roomiest_hole's_radius_A": {"bicrystal": 2.15, "bulk": 1.84}}, "r²SCAN_sites": {"about": "The 12 most disturbed of the boundary's unlike sites, and then the bulk's.", "columns": ["element", "height_over_the_boundary_A", "in_each_repeat", "bonds", "shortest_bond_A", "mean_bond_A", "voronoi_volume_A3", "bader_charge_e"], "rows": [["Ta", -0.33, 1, 4, 2.07, 2.2, 14.7, 1.44], ["N", 0.24, 1, 5, 2.05, 2.17, 11.9, -1.66], ["Ta", 1.08, 1, 5, 2.14, 2.21, 11.9, 1.51], ["N", -1.17, 1, 5, 2.1, 2.19, 12.7, -1.68], ["Ta", -1.52, 1, 5, 2.2, 2.25, 13.0, 1.58], ["N", 0.94, 1, 4, 2.14, 2.17, 13.6, -1.6], ["Ta", -1.15, 1, 5, 2.09, 2.15, 11.0, 1.54], ["N", 1.59, 1, 5, 2.07, 2.17, 11.7, -1.75], ["N", 2.37, 1, 5, 2.14, 2.18, 12.3, -1.66], ["N", -1.84, 1, 6, 2.17, 2.22, 10.7, -1.65], ["N", -2.41, 1, 6, 2.18, 2.24, 11.1, -1.68], ["Ta", -2.32, 1, 5, 2.17, 2.21, 12.7, 1.48], ["Ta", "bulk", null, 6, 2.23, 2.23, 10.8, 1.66], ["N", "bulk", null, 6, 2.23, 2.23, 10.8, -1.66]]}, "r²SCAN_other_forms": [{"repeat_in_coincidence_cells": 1, "boundary_energy_J_m2": 3.455, "excess_volume_A3_per_A2": 0.6}, {"repeat_in_coincidence_cells": 2, "boundary_energy_J_m2": 3.591, "excess_volume_A3_per_A2": 0.61}], "r²SCAN_structure": {"about": "The relaxed bicrystal, in Cartesian Å. One boundary lies at z = 12.94, and the other at about 0.", "cell": [[4.116, 0.0, 0.0], [-0.901, 7.638, 0.0], [0.0, 0.0, 25.882]], "atoms": ["N 3.60 0.56 0.24", "N 1.48 2.31 0.94", "Ta 1.52 0.18 1.08", "Ta 3.54 2.13 1.57", "N 3.56 4.29 1.59", "Ta 1.50 4.04 2.32", "N 1.46 6.27 2.37", "N 0.38 0.55 2.95", "Ta -0.57 5.96 3.02", "N 2.49 2.52 3.59", "Ta 2.45 0.27 3.75", "N 0.47 4.44 4.28", "Ta 0.43 2.22 4.39", "N 2.56 6.37 5.00", "Ta 2.52 4.15 5.08", "N 1.44 0.68 5.67", "Ta 0.50 6.08 5.79", "N 3.53 2.62 6.34", "Ta 3.50 0.39 6.47", "N 1.52 4.56 7.04", "Ta 1.47 2.34 7.13", "N -0.50 6.49 7.74", "Ta 3.57 4.28 7.84", "N 2.48 0.79 8.39", "Ta 1.56 6.19 8.57", "N 0.46 2.75 9.07", "Ta 0.42 0.51 9.18", "N 2.58 4.68 9.83", "Ta 2.52 2.47 9.85", "N 0.57 6.55 10.53", "Ta 0.50 4.35 10.62", "N 3.48 0.95 11.10", "Ta 2.65 6.33 11.42", "N 1.49 2.80 11.77", "Ta 1.44 0.70 11.79", "Ta 3.48 2.63 12.61", "N -0.39 7.07 13.18", "N 1.74 5.33 13.88", "Ta 1.70 7.46 14.02", "Ta -0.33 5.51 14.51", "N -0.35 3.34 14.53", "Ta 1.72 3.60 15.26", "N 1.76 1.37 15.31", "N 2.84 7.09 15.89", "Ta 3.79 1.68 15.96", "N 0.72 5.12 16.53", "Ta 0.76 7.37 16.69", "N 2.75 3.20 17.22", "Ta 2.78 5.42 17.33", "N 0.65 1.27 17.94", "Ta 0.69 3.48 18.02", "N 1.78 6.96 18.62", "Ta 2.71 1.55 18.73", "N -0.32 5.02 19.28", "Ta -0.28 7.25 19.41", "N 1.70 3.08 19.99", "Ta 1.74 5.30 20.08", "N 3.72 1.15 20.69", "Ta -0.36 3.36 20.78", "N 0.73 6.85 21.34", "Ta 1.66 1.45 21.51", "N 2.75 4.89 22.01", "Ta 2.80 7.13 22.12", "N 0.63 2.96 22.77", "Ta 0.69 5.17 22.79", "N 2.65 1.09 23.48", "Ta 2.71 3.29 23.56", "N -0.27 6.69 24.04", "Ta 0.57 1.31 24.36", "N 1.72 4.84 24.71", "Ta 1.77 6.94 24.73", "Ta -0.26 5.01 25.55"]}, "notes_on_the_results": {"doubts": ["In r²SCAN and RPBE the cleaved cell is spin-polarised."]}, "run_times": ["search for the boundary's low forms, on the learned potential NEP89 (in LAMMPS) and the learned potential PET-MAD, 2 runs: 718 to 771 s each on 16 vCPUs (AMD EPYC).", "r²SCAN relaxation of the bulk, in our DFT code (2 atoms): 33 s on 16 vCPUs (AMD EPYC).", "r²SCAN relaxation of one form of the boundary, with single points of it and of the perfect crystal, in our DFT code, 4 runs (72 to 80 atoms): 684 to 1,887 s each on 16 vCPUs (AMD EPYC, Intel Xeon).", "r²SCAN relaxation of one form of the boundary, with single points of it and of the perfect crystal, in our DFT code (144 atoms): 813 s on 32 vCPUs (AMD EPYC).", "r²SCAN single points of the bicrystal and the perfect crystal, in our DFT code, 2 runs (72 to 76 atoms): 1,769 to 3,563 s each on 16 vCPUs (AMD EPYC, Intel Xeon).", "search for the weakest cut, on the learned potential PET-MAD (72 atoms): 70 s on 16 vCPUs (Intel Xeon).", "r²SCAN relaxation and single point of the cleaved cell, in our DFT code, in which at least one calculation stopped for want of memory, 2 runs (72 atoms): 515 to 605 s each on 16 vCPUs (AMD EPYC).", "r²SCAN relaxation and single point of the cleaved cell, in our DFT code, 2 runs (72 atoms): 2,401 to 2,602 s each on 32 vCPUs (AMD EPYC).", "PBEsol relaxation of the bulk, in our DFT code (2 atoms): 27 s on 16 vCPUs (AMD EPYC).", "PBEsol single points of the bicrystal and the perfect crystal, in our DFT code (72 atoms): 1,826 s on 16 vCPUs (Intel Xeon).", "PBEsol single point of the cleaved cell, in our DFT code, in which at least one calculation stopped for want of memory: 1,974 s on 16 vCPUs (Intel Xeon 6975P-C).", "PBEsol single point of the cleaved cell, in our DFT code (72 atoms): 65 s on one H100.", "RPBE relaxation of the bulk, in our DFT code (2 atoms): 26 s on 16 vCPUs (AMD EPYC).", "RPBE single points of the bicrystal and the perfect crystal, in our DFT code (72 atoms): 2,481 s on 16 vCPUs (Intel Xeon).", "RPBE single point of the cleaved cell, in our DFT code, in which at least one calculation stopped for want of memory (72 atoms): 776 s on 16 vCPUs (AMD EPYC).", "RPBE single point of the cleaved cell, in our DFT code (72 atoms): 2,008 s on 32 vCPUs (Intel Xeon).", "r²SCAN single points of the bicrystal and the perfect crystal, in our DFT code, in which at least one calculation stopped for want of memory: 4,576 s on 32 vCPUs (AMD EPYC 9755).", "r²SCAN single points of the bicrystal and the perfect crystal, in our DFT code (144 atoms): 232 s on one H100.", "search for the perfect crystal's weakest flat cut, on the learned potential PET-MAD (42 atoms): 24 s on 8 vCPUs (Intel Xeon).", "r²SCAN relaxation and single point of the cleaved cell, in our DFT code (42 atoms): 3,575 s on 16 vCPUs (Intel Xeon 6975P-C)."]}